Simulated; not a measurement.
{"formula": "Ba2Ga(OH)7", "space_group": "C2/c", "property": "band gap", "method": {"name": "HSE06, without phonons or spin–orbit coupling, but for the values that name the coupling", "program": "dft", "known_error": "In our tests on crystals other than halides to which it gave 4 to 6 eV, HSE06 missed 14 measured band gaps by 0.4 eV on average, nearly always too narrow, and 28 edges of absorption by as much, either way."}, "values": {"band_gap_eV": 5.85, "gap_type": "direct", "valence_top_at": "Γ", "conduction_bottom_at": "Γ", "least_direct_gap_eV": 5.85, "band_gap_with_spin_orbit_eV": 5.85}, "structure": {"cell": {"a": 11.696, "b": 6.213, "c": 10.36, "beta": 99.69}, "sites": [["Ba", "8f", 0.1222, 0.1939, 0.6341], ["Ga", "4c", 0.25, 0.25, 0], ["O", "4e", 0, 0.4893, 0.25], ["O", "8f", 0.1084, 0.0744, 0.9042], ["O", "8f", 0.1739, 0.4772, 0.4609], ["O", "8f", 0.1917, 0.2235, 0.1718], ["H", "4e", 0, 0.3344, 0.25], ["H", "8f", 0.1112, 0.5071, 0.8851], ["H", "8f", 0.1323, 0.3299, 0.1767], ["H", "8f", 0.1411, 0.0511, 0.3691]], "relaxed_in": "r²SCAN", "starting_structure": "a guess, made by putting other elements into another crystal's structure, and relaxing or resizing it with learned potentials"}, "ground_state": {"method": "r²SCAN", "program": "dft", "energy_above_hull_meV_per_atom": 0, "band_gap_eV": 4.74, "magnetic_order": "none"}, "notes_on_the_results": {"notes": ["Spin–orbit coupling doesn't change the gap in r²SCAN on this structure, and so is taken not to change HSE06's."]}, "run_times": {"this_property": ["HSE06 single point with band energies (34 atoms, 18 k-points, bands at 5 k-points): 15 s on 16 vCPUs (AMD EPYC).", "r²SCAN+SOC single point with band energies (34 atoms, 24 k-points, with a search for the band edges over many further k-points): 17 s on 16 vCPUs (AMD EPYC).", "Together these used 8.5 vCPU-minutes.", "Of these, the runs added for a study of the band edges with spin–orbit coupling (methods run: r²SCAN+SOC) used 4.5 vCPU-minutes.", "A calculation may also rest on runs that weren't added for it."]}}